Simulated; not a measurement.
{"property": "migration barrier, by several methods", "host": "Si", "host_structure": "diamond-cubic", "defect": "interstitial Zr", "charge": 1, "unpaired_electrons": 3, "definition": "The highest point of the lowest path that was found on which the guest can travel without end in at least one direction, counted from the defect's lowest form (a form is a relaxed local minimum), at a fixed charge and spin. As for diffusion in equilibrium, the path needn't pass through that form, though a guest that starts there has to get out of it first. The guest may take a host atom's site while that atom stays beside it (within 3.3 Å for the lowest form, unless the path has a lower one, and about 4.7 Å on the way, or 0.3 Å more in the larger cell). It leaves out the energy to form the defect, and any trapping at others. That path is r²SCAN's, for travel in all three dimensions. A rough first look in r²SCAN tried the charges +2, +1 and 0. This one was taken as the lowest of those over part of the gap. It needn't be the stable one at a given Fermi level.", "in_every_method": "The structures are r²SCAN's, in fixed supercells on the host's r²SCAN lattice, and the other methods' values are at those. A method shares the doubts of those that it builds on. There is no zero-point, thermal or spin–orbit term, and the two functionals have no added dispersion term. The number of unpaired electrons is held. A charged cell has a uniform background, and no correction, which would nearly cancel in a barrier.", "check_against_measurements": "The measured barriers were of guests and vacancies, mostly in silicon, all under 2.1 eV, and none of a halogen. RPA+ and CCSD(T) came no nearer than r²SCAN. The search can miss a lower form or path, which no later method would mend, and a measured barrier can include trapping or be along a harder direction.", "methods": [{"method": "r²SCAN", "program": "dft", "how": "Plane-wave PAW DFT, on the host's r²SCAN lattice, with the supercell fixed and all atoms free. Forms were relaxed from many starts and joined by climbing-image elastic bands, in r²SCAN at 420 eV, in 64 sites with 2×2×2 k-points. The search then went on from its low forms and hops in 216 sites with one mean-value k-point. In all it took 66 relaxations and 28 bands in r²SCAN. r²SCAN's barrier is from single points on the deciding structures, at 520 eV with 2×2×2 k-points. Those runs were made earlier, and aren't among the times below.", "known_error": "It missed 20 measured barriers in covalent semiconductors by 0.11 eV on average (at worst 0.75 too low).", "doubts": ["Some of these results are doubtful; see the notes after them."], "barrier_eV": 2.52, "notes_on_the_results": {"doubts": ["If the spin changes on the way, to 1 unpaired electrons, the barrier in r²SCAN could be as low as 2.15 eV. The crossing between the spins wasn't calculated.", "If the spin changes on the way, to 1 unpaired electrons, the barrier in HSE06 could be as low as 2.20 eV. The crossing between the spins wasn't calculated. That was in the earlier runs, in which HSE06 also relaxed the structures."]}}, {"method": "HSE06", "program": "dft", "how": "r²SCAN's value, plus the change from r²SCAN to HSE06 in self-consistent single points, in 64 sites at 520 eV with 2×2×2 k-points.", "known_error": "It missed 20 measured barriers in covalent semiconductors by 0.14 eV on average (at worst 0.76 too low).", "barrier_eV": 2.65}, {"method": "RPA+ on r²SCAN's orbitals", "program": "dft", "how": "r²SCAN's value, plus the change from r²SCAN to exact exchange with random-phase correlation and a local short-range correction, evaluated once on r²SCAN's orbitals. That is for the whole cell of 64 sites at 500 eV, without the cores' correlation, at the one k-point (½, ½, 0).", "known_error": "It missed 19 measured barriers in covalent semiconductors by 0.11 eV on average (at worst 0.78 too low). Another k-point moved its change by up to 0.24 eV in a test with a small gap, and by 0.03 or less in four others.", "doubts": ["Some of these results are doubtful; see the notes after them."], "barrier_eV": 2.62, "each_run_with_its_scf": ["8.2 minutes on 32 vCPUs, with 16 GiB", "9.5 minutes on 32 vCPUs, with 16 GiB"], "notes_on_the_results": {"doubts": ["r²SCAN's gap at that k-point is only 0.46 eV in one structure, and the RPA is unsure at small gaps."]}}, {"method": "RPA+ on HSE06's orbitals", "program": "dft", "how": "HSE06's value, plus the change from HSE06 to exact exchange with random-phase correlation and a local short-range correction, evaluated once on HSE06's orbitals. That is for the whole cell of 64 sites at 500 eV, without the cores' correlation, at the one k-point (½, ½, 0).", "known_error": "It missed 20 measured barriers in covalent semiconductors by 0.11 eV on average (at worst 0.77 too low). Other k-points moved its change by up to 0.05 eV in five hops in Si and Ge.", "doubts": ["Some of these results are doubtful; see the notes after them."], "barrier_eV": 2.66, "each_run_with_its_scf": ["10.5 minutes on 32 vCPUs, with 24 GiB", "9.7 minutes on 32 vCPUs, with 24 GiB"], "notes_on_the_results": {"doubts": ["HSE06's own value at that k-point differs by 0.31 eV from that with the cell's usual sampling, so the defect's levels disperse or its state differs.", "The program warned of gap_may_close, as given below."]}}, {"method": "CCSD(T) embedded in RPA+", "program": "dft", "how": "The value in RPA+ on HSE06's orbitals, plus the change when coupled cluster with singles, doubles and perturbative triples replaces it for a region around the defect, in the same cell and at the same k-point. It keeps about 8 to 11 virtual natural orbitals for each occupied one, with an MP2 correction for more. The rest of the crystal stays in RPA+.", "known_error": "It missed 20 measured barriers in covalent semiconductors by 0.11 eV on average (at worst 0.73 too low). A larger region or more virtual orbitals moved it by up to 0.03 eV in five simple closed-shell hops.", "why_null": "It wasn't run, since a region of whole shells, with all the nearest neighbours of the atoms that change, would have over about 33 occupied orbitals, the limit that was set for these machines' memory.", "barrier_eV": null}], "warnings_in_those_runs": {"gap_may_close": "In an SCF for embedding: The band gap may be spurious or overestimated because this calculation uses exact exchange with too few k-points."}, "structures": {"about": "r²SCAN's places in the smaller cell, in Å, of the atoms near the change, at the minimum and then at the saddle, where like atoms are paired by nearness. The saddle needn't lie beside the minimum, so the arrows needn't show a single hop, and an atom's periodic image may be nearer to the guest than the place that is shown.", "unit_cell_ang": [[5.444, 0.0, 0.0], [0.0, 5.444, 0.0], [0.0, 0.0, 5.444]], "supercell_ang": [[0.0, -10.888, 0.0], [-10.888, 0.0, 0.0], [0.0, 0.0, -10.888]], "atoms": ["Zr 0.00 0.00 0.00 → 0.68 0.67 -0.68", "Si -1.46 1.45 -1.46 → -1.60 1.47 -1.46", "Si 1.46 1.45 1.46 → 1.46 1.47 1.59", "Si -1.46 -1.46 1.46 → -1.32 -1.32 1.31", "Si 1.45 -1.46 -1.46 → 1.46 -1.60 -1.45", "Si 0.00 0.00 -2.81 → -0.10 -0.12 -2.95", "Si 0.00 2.80 0.00 → -0.10 2.95 0.09", "Si 2.80 0.00 0.00 → 2.95 -0.11 0.09", "Si 0.00 0.00 2.81 → 0.02 0.02 2.74", "Si -2.81 0.00 0.00 → -2.75 0.02 -0.02", "Si 0.00 -2.81 0.00 → 0.01 -2.77 -0.02"]}, "run_times": ["r²SCAN single point, in the DFT code, 2 runs (65 atoms): 27 to 31 s each on 16 vCPUs (AMD EPYC).", "HSE06 single point, in the DFT code, 2 runs (65 atoms): 214 to 326 s each on 16 vCPUs (AMD EPYC).", "RPA+ single point on r²SCAN's orbitals, in the DFT code, 2 runs (65 atoms): 493 to 573 s each on 32 vCPUs (AMD EPYC).", "RPA+ single point on HSE06's orbitals, in the DFT code, 2 runs (65 atoms): 580 to 632 s each on 32 vCPUs (AMD EPYC)."]}